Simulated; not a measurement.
{"formula": "GdB12H12", "space_group": "Cc", "property": "magnetic ground state among collinear orders", "method": {"name": "r²SCAN", "program": "dft", "known_error": "On compounds whose moments are Gd's in our tests, it told rightly whether a magnet has a net moment or is an antiferromagnet in 74 of 88, and gave a net moment to 14 of the 68 antiferromagnets. Its competing phases and elements may have used any of our builds. Put on one zero, their energies agreed within 0.13 meV per atom in nine of ten, but about one magnetic run in fifty ended in another state."}, "notes": ["The moments are spins alone, and a site's is that within a sphere whose radius is about 0.4 of its atom's shortest bond.", "r²SCAN can choose the wrong magnetic order in a metal."], "caution": "Some of these results are doubtful; see the notes after them.", "structure": {"cell": {"a": 7.071, "b": 11.736, "c": 11.045, "beta": 91.98}, "sites": [["Gd", "4a", 0, 0.1676, 0], ["B", "4a", 0.0313, 0.0891, 0.4935], ["B", "4a", 0.0523, 0.0344, 0.3459], ["B", "4a", 0.0968, 0.2353, 0.4929], ["B", "4a", 0.1338, 0.145, 0.2535], ["B", "4a", 0.1631, 0.2684, 0.3437], ["B", "4a", 0.2221, 0.1345, 0.4055], ["B", "4a", 0.2678, 0.2904, 0.8367], ["B", "4a", 0.3261, 0.4277, 0.898], ["B", "4a", 0.3528, 0.3038, 0.9867], ["B", "4a", 0.389, 0.3911, 0.749], ["B", "4a", 0.4357, 0.19, 0.896], ["B", "4a", 0.4594, 0.2455, 0.7478], ["H", "4a", 0.0608, 0.0313, 0.5815], ["H", "4a", 0.0934, 0.0625, 0.8239], ["H", "4a", 0.1071, 0.2643, 0.8094], ["H", "4a", 0.1588, 0.2798, 0.5821], ["H", "4a", 0.2075, 0.4963, 0.9193], ["H", "4a", 0.2329, 0.1247, 0.1693], ["H", "4a", 0.2546, 0.2903, 0.0723], ["H", "4a", 0.2829, 0.3371, 0.3201], ["H", "4a", 0.315, 0.4357, 0.6616], ["H", "4a", 0.3828, 0.1094, 0.4315], ["H", "4a", 0.4017, 0.0926, 0.9132], ["H", "4a", 0.434, 0.1869, 0.6594]], "relaxed_in": "r²SCAN", "starting_structure": "a guess, made by putting other elements into another crystal's structure, and relaxing or resizing it with learned potentials"}, "values": {"magnetic_order": "ferromagnetic", "kind_of_order_is_decided_in_this_method": true, "net_moment_μB_per_formula_unit": 7.35, "magnetisation_T": 0.37, "site_moments_μB": {"Gd": 6.77}, "spin_polarisation_at_fermi_level_percent": -34, "list_of_orders_from_another_structure_or_filling": [{"order": "parallel spins", "energy_meV_per_magnetic_atom": 0}, {"order": "spins opposed in 1/3 of the Gd–Gd pairs at 6.81 Å and 2/3 at 6.90 Å", "energy_meV_per_magnetic_atom": 5.8}, {"order": "spins opposed in half of the Gd–Gd pairs at 6.81 Å and none at 6.90 Å", "energy_meV_per_magnetic_atom": 10.1}, {"order": "spins opposed in half of the Gd–Gd pairs at 6.81 Å and 2/3 at 6.90 Å", "energy_meV_per_magnetic_atom": 12.9}, {"order": "spins opposed in all of the Gd–Gd pairs at 6.81 Å and none at 6.90 Å", "energy_meV_per_magnetic_atom": 22}]}, "ground_state": {"method": "r²SCAN", "program": "dft", "energy_above_hull_meV_per_atom": 0}, "notes_on_the_results": {"notes": ["By their coarse meshes of k-points, the list's energies can be several meV off.", "The runs in the list of orders had another structure, spin state or filling of the orbitals than the ground state, so their energies don't measure the coupling of its spins.", "The polarisation is averaged over about 0.1 eV, and is negative since it favours the minority spin.", "The crystal's relaxation began in space group P31c with 50 atoms in the primitive cell, and didn't keep that symmetry.", "This is the lowest state found from six collinear starts. The list's distances and energies, per Gd, are from rougher runs with fewer k-points, on the structure to which parallel spins first relaxed. With the two compared states relaxed and with the full k-points, the best other state lies 4.4 meV per Gd higher. The list leaves out further states, from +22 up.", "Parallel spins gain 27 meV per Gd by a distortion that changes the crystal's symmetry, to which an opposed order led, and the comparison allows for that.", "The ground state's Fermi level lies about 0.2 eV above a gap of about 5.0 eV, with 2 electrons between them for every 50 atoms. A functional without exact exchange, or a high symmetry, can spread out a carrier that the real crystal traps. It isn't a half-metal: the minority spin has a gap of 0.34 eV, but the Fermi level lies 0.05 eV below it."]}}